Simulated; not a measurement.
{"material": "P4₂/nmc ZrO₂(101) on R-3m GaGeTe(0001)", "family": "junctions of semiconductors and insulators", "design": {"substrate": "GaGeTe", "film": "ZrO2 P4_2/nmc", "fit": 1}, "method": "One abrupt interface between two stoichiometric slabs in vacuum, at 0 K, with the film strained to the substrate. Indices are on the axes of each space group's standard setting. Each crystal was relaxed beforehand in r²SCAN+rVV10 in VASP. The learned potential PET-MAD ranked its faces and endings, and with D3 chose the arrangement, and but for magnetic metals and some other magnets set the film's thinning and inner displacements and each slab's far face, which DFT holds as they are. r²SCAN+rVV10 in our DFT code (PAW, 480 eV, dipole correction) relaxed up to 6 Å on each side of the interface, and the same atoms of each slab alone, for up to three pairs of endings. The values are those of the pair with the highest work of separation less the cost of its two cuts, which is the potential's less what the bare slabs gain in DFT. Band edges are those of the unstrained bulk crystals in HSE06, plus any spin–orbit shift from r²SCAN in VASP, lined up by the atoms' potentials in each slab's middle, and followed to the interface along any field there.", "check_against_measurements": {"summary": "The valence offsets were compared with published measurements on 103 pairs, whatever face was measured, and the conduction offsets on 40, many of them derived from measured gaps. They were 0.91 and 0.93 eV off (root mean square). Half of the valence offsets were within 0.38 eV, but 19 missed by over 1 eV, and the worst by 3.9 eV. Sorted afterwards, those with a face that is said to be made neutral by a partly filled plane, or with a warning of a field, did no better than predicting no change, and those with a gap of over 6 eV were about 1.2 eV off. The work and the dipole are unchecked. About a fifth of the library was added after this comparison: most of its magnets, ordered alloys and semimetals, every crystal of over 24 atoms, and those with Pr, Nd or a noble gas.", "properties": {"valence offset": {"bar": "missed, with a mean error in a change of 0.92 eV, against a bar of 0.35 and 1.76 for predicting no change", "least_change_taken_as_resolved": "0.95 eV"}, "conduction offset": {"bar": "missed, with a mean error in a change of 0.70 eV, against a bar of 0.35 and 1.42 for predicting no change", "least_change_taken_as_resolved": "0.95 eV"}}}, "known_limit": "Our DFT code often warns that a k-mesh, which is shifted off Γ, lacks the crystal's symmetry. For 107 bulk crystals with that warning, the HSE06 gaps were within 0.1 eV of VASP's. Its effect on the slabs is untested.", "warnings": ["Spin–orbit coupling may close or invert GaGeTe's gap, which these edges don't allow for, so they may be out by a few tenths of an eV.", "Nothing tests how far the two crystals would react in time, or whether this interface could be grown. Other faces, endings or oxygen contents can give very different values."], "substrate": {"formula": "GaGeTe", "space_group": "R-3m", "lattice_lengths_A": [4.054, 4.054, 35.182], "face": "(0001)", "cells_in_the_ending": 1, "outer_planes_before_relaxing": "Te, Ga at 1.3 Å", "on_the_relaxed_bare_face": "each element's outermost atom lies at a depth of 0.0 Å for Te, 1.3 Å for Ga and 3.7 Å for Ge", "hse06_gap_eV": 0.8, "r2scan_rvv10_gap_without_spin_orbit_coupling_eV": 0.51, "spin_orbit_coupling_included": true, "bare_ionisation_energy_eV": 4.62, "bare_electron_affinity_eV": 3.82}, "film": {"formula": "ZrO2", "space_group": "P4_2/nmc", "lattice_lengths_A": [3.596, 3.596, 5.201], "face": "(101)", "cells_in_the_ending": 1, "outer_planes_before_relaxing": "O₂, Zr₂ at 0.9 Å, O₂ at 1.6 Å, O₂ at 3.1 Å", "on_the_relaxed_bare_face": "each element's outermost atom lies at a depth of 0.0 Å for O and 0.9 Å for Zr", "note": "The lattice lengths are the unstrained crystal's, and the bare levels the strained film's.", "hse06_gap_eV": 5.69, "r2scan_rvv10_gap_without_spin_orbit_coupling_eV": 4.58, "spin_orbit_coupling_included": true, "bare_ionisation_energy_eV": 8.42, "bare_electron_affinity_eV": 2.73}, "fit": "2 cells of ZrO₂(101) on 3 of GaGeTe(0001), with [1-1-1] along [10-10], in 42.7 Å² and 120 atoms; the film is strained by −2.4% and −3.8% in the plane and +5.9% along its normal", "values": {"valence_offset_eV": -3.17, "conduction_offset_eV": 1.72, "work_of_separation_J_per_m2": 0.33, "shortest_distance_across_A": 3.27, "interface_dipole_eV": 0.63, "alignment": "straddling (type I), with the lower conduction edge in GaGeTe and the higher valence edge in GaGeTe"}, "standard_errors": {}, "definitions": {"valence_offset_eV": "The film's valence edge less the substrate's.", "conduction_offset_eV": "The film's conduction edge less the substrate's.", "work_of_separation_J_per_m2": "The energy to part the interface into two relaxed slabs, with the film still strained.", "shortest_distance_across_A": "The shortest distance between an atom of the substrate and one of the film.", "interface_dipole_eV": "How far joining raises the film's levels against the substrate's, from where a common vacuum level puts them."}, "search": ["the learned potential PET-MAD, with D3's dispersion, relaxed 32 placings, and has a work of separation of 0.36 J/m² for this one", "GaGeTe ends, before relaxing and in one cell of its face, in Te, Ga at 1.3 Å", "ZrO₂ ends, before relaxing and in one cell of its face, in O₂, Zr₂ at 0.9 Å, O₂ at 1.6 Å, O₂ at 3.1 Å"], "other_endings": [], "bonding": "shortest distance across 3.27 Å (O–Te, the film's atom first); contacts within 1.17 times their covalent radii and 0.7 Å of both atoms' shortest: Zr–Te 2.3 per nm² at 3.47 Å", "structure": {"cell_A": [[0.0, 7.022, 0.0], [-6.081, -3.511, 0.0], [0.0, 0.0, 57.6]], "symbols": "Te Ga Ge Ge Ga Te Te Ga Ge Ge Ga Te Te Ga Ge Ge Ga Te Te Ga Ge Ge Ga Te Te Ga Ge Ge Ga Te Te Ga Ge Ge Ga Te O O Zr Zr O O O O Zr Zr O O O O Zr Zr O O O O Zr Zr O O O O Zr Zr O O O O Zr Zr O O O O Zr Zr O O O O Zr Zr O O O O Zr Zr O O O O Zr Zr O O O O Zr Zr O O O O Zr Zr O O O O Zr Zr O O O O Zr Zr O O", "substrate_atoms": 36, "positions_from_the_learned_potential_A": [[-4.05, 0.0, 7.16], [-2.02, 1.17, 8.41], [-2.03, 1.17, 10.84], [-4.05, 2.34, 11.65], [-4.05, 2.34, 14.07], [-2.03, 3.51, 15.33], [-4.05, 2.34, 18.9], [-6.08, 3.51, 20.16], [-2.03, 3.51, 22.58], [-2.03, 1.17, 23.4], [-2.07, 1.17, 25.83], [-4.07, 2.34, 27.09], [-6.07, 3.51, 7.16], [-4.05, 4.68, 8.41], [-4.05, 4.68, 10.84], [-6.08, -1.17, 11.65], [-0.0, 2.34, 14.07], [-4.05, -0.0, 15.33], [-6.08, -1.17, 18.9], [-2.03, 3.51, 20.16], [-4.05, -0.0, 22.58], [-4.06, -2.34, 23.4], [-4.04, 4.66, 25.83], [-0.01, 2.35, 27.05], [-2.02, 3.51, 7.16], [-6.07, 1.17, 8.41], [-6.08, 1.17, 10.84], [-2.03, 5.85, 11.65], [-2.03, 5.85, 14.07], [-0.0, 7.02, 15.33], [-2.03, 5.85, 18.9], [-4.05, -0.0, 20.16], [-0.0, 7.02, 22.58], [-0.0, 4.68, 23.39], [-6.07, 1.2, 25.81], [-2.02, 5.85, 27.04], [-0.94, 3.82, 50.44], [-1.05, 0.53, 50.27], [-6.05, 2.21, 49.53], [-3.04, 0.46, 49.52], [-1.92, 5.57, 48.85], [-2.1, 2.34, 48.63], [-2.95, 0.31, 47.41], [-0.1, 5.91, 47.15], [-2.05, 2.26, 46.57], [-2.03, 5.74, 46.43], [-0.94, 3.85, 45.88], [-1.14, 0.68, 45.57], [-1.97, 5.63, 44.32], [-2.19, 2.51, 43.99], [-1.1, 0.61, 43.5], [-1.06, 4.06, 43.26], [-3.0, 0.4, 42.78], [-0.18, 6.06, 42.44], [-0.98, 3.93, 41.19], [-1.21, 0.81, 40.85], [-0.11, 5.92, 40.37], [-3.11, 0.6, 40.12], [-2.02, 5.72, 39.65], [-5.28, 0.84, 39.3], [-3.04, 0.47, 38.06], [-0.22, 6.13, 37.72], [-2.17, 2.47, 37.24], [-2.13, -1.11, 36.99], [-1.04, 4.01, 36.51], [-1.26, 0.89, 36.17], [-2.08, -1.18, 34.92], [-5.3, 0.97, 34.57], [-1.22, 0.8, 34.1], [-1.17, 4.24, 33.85], [-3.12, 0.59, 33.22], [-0.33, 6.25, 33.02], [-1.08, 4.12, 31.78], [-1.28, 1.11, 31.49], [-0.2, 6.15, 30.95], [-3.32, 0.76, 31.01], [-2.21, -0.98, 30.27], [-5.32, 1.03, 29.94], [-3.98, 2.07, 50.44], [-4.09, -1.22, 50.27], [-3.01, 3.96, 49.53], [-6.08, -1.3, 49.52], [-4.96, 3.81, 48.85], [-5.14, 0.58, 48.63], [-5.99, -1.44, 47.41], [-3.14, 4.15, 47.15], [-5.09, 0.51, 46.57], [-5.07, 3.99, 46.43], [-3.98, 2.1, 45.88], [-4.18, -1.07, 45.57], [-5.01, 3.87, 44.32], [-5.23, 0.75, 43.99], [-4.14, -1.15, 43.5], [-4.1, 2.3, 43.26], [-6.04, -1.36, 42.78], [-3.22, 4.3, 42.44], [-4.02, 2.17, 41.19], [-4.25, -0.95, 40.85], [-3.15, 4.17, 40.37], [-0.07, 2.35, 40.12], [-5.06, 3.96, 39.65], [-2.24, 2.6, 39.3], [-0.0, 2.22, 38.06], [-3.26, 4.37, 37.72], [-5.21, 0.71, 37.24], [-5.17, -2.86, 36.99], [-4.08, 2.26, 36.51], [-4.3, -0.86, 36.17], [-5.11, 4.06, 34.91], [-2.34, 2.67, 34.58], [-4.25, -0.96, 34.09], [-4.23, 2.53, 33.89], [-0.11, 2.39, 33.56], [-3.28, 4.52, 33.04], [-4.17, 2.5, 31.8], [-4.49, -0.81, 31.54], [-3.28, 4.36, 30.95], [-0.3, 2.65, 30.5], [-5.22, -2.79, 30.06], [-2.3, 2.87, 29.85]], "relaxed_positions_A": [[-4.05, 0.0, 7.16], [-2.02, 1.17, 8.41], [-2.03, 1.17, 10.84], [-4.05, 2.34, 11.65], [-4.05, 2.34, 14.07], [-2.03, 3.51, 15.33], [-4.05, 2.34, 18.9], [-6.08, 3.51, 20.16], [-2.03, 3.51, 22.58], [-2.02, 1.17, 23.38], [-2.06, 1.19, 25.8], [-4.07, 2.35, 27.09], [-6.07, 3.51, 7.16], [-4.05, 4.68, 8.41], [-4.05, 4.68, 10.84], [-6.08, -1.17, 11.65], [0.0, 2.34, 14.07], [-4.05, 0.0, 15.33], [-6.08, -1.17, 18.9], [-2.03, 3.51, 20.16], [-4.05, 0.0, 22.58], [-4.06, -2.34, 23.38], [-4.05, 4.66, 25.81], [-0.01, 2.36, 27.06], [-2.02, 3.51, 7.16], [-6.07, 1.17, 8.41], [-6.08, 1.17, 10.84], [-2.03, 5.85, 11.65], [-2.03, 5.85, 14.07], [0.0, 7.02, 15.33], [-2.03, 5.85, 18.9], [-4.05, 0.0, 20.16], [0.0, 7.02, 22.58], [0.0, 4.68, 23.37], [-6.06, 1.2, 25.8], [-2.02, 5.86, 27.02], [-0.94, 3.83, 50.44], [-1.05, 0.54, 50.27], [-6.04, 2.21, 49.53], [-3.03, 0.46, 49.52], [-1.92, 5.57, 48.85], [-2.1, 2.34, 48.63], [-2.95, 0.31, 47.41], [-0.09, 5.91, 47.15], [-2.05, 2.26, 46.57], [-2.02, 5.75, 46.43], [-0.94, 3.86, 45.88], [-1.14, 0.68, 45.57], [-1.96, 5.63, 44.32], [-2.19, 2.51, 43.98], [-1.09, 0.61, 43.5], [-1.05, 4.06, 43.26], [-3.0, 0.4, 42.78], [-0.18, 6.06, 42.44], [-0.98, 3.93, 41.19], [-1.2, 0.81, 40.85], [-0.11, 5.93, 40.37], [-3.11, 0.6, 40.12], [-2.02, 5.72, 39.65], [-5.28, 0.84, 39.3], [-3.04, 0.47, 38.06], [-0.22, 6.13, 37.72], [-2.17, 2.47, 37.24], [-2.13, -1.1, 36.99], [-1.03, 4.02, 36.51], [-1.25, 0.9, 36.17], [-2.08, -1.18, 34.92], [-5.29, 0.95, 34.59], [-1.2, 0.8, 34.08], [-1.16, 4.24, 33.85], [-3.11, 0.6, 33.22], [-0.32, 6.21, 33.04], [-1.08, 4.11, 31.78], [-1.24, 1.07, 31.53], [-0.19, 6.12, 30.95], [-3.24, 0.79, 31.01], [-2.19, -0.99, 30.28], [-5.35, 1.0, 29.94], [-3.98, 2.07, 50.44], [-4.09, -1.22, 50.27], [-3.0, 3.97, 49.53], [-6.07, -1.29, 49.52], [-4.96, 3.81, 48.85], [-5.14, 0.58, 48.63], [-5.99, -1.44, 47.41], [-3.13, 4.16, 47.15], [-5.09, 0.51, 46.57], [-5.06, 3.99, 46.43], [-3.98, 2.1, 45.88], [-4.18, -1.07, 45.57], [-5.01, 3.87, 44.32], [-5.23, 0.76, 43.98], [-4.13, -1.15, 43.5], [-4.09, 2.3, 43.26], [-6.04, -1.35, 42.78], [-3.22, 4.3, 42.44], [-4.02, 2.17, 41.19], [-4.25, -0.95, 40.85], [-3.15, 4.17, 40.37], [-0.07, 2.35, 40.12], [-5.06, 3.96, 39.65], [-2.24, 2.6, 39.3], [0.0, 2.22, 38.06], [-3.26, 4.37, 37.72], [-5.21, 0.71, 37.24], [-5.17, -2.86, 36.99], [-4.07, 2.26, 36.51], [-4.29, -0.86, 36.17], [-5.11, 4.06, 34.91], [-2.33, 2.66, 34.59], [-4.24, -0.96, 34.08], [-4.22, 2.52, 33.89], [-0.1, 2.39, 33.55], [-3.28, 4.5, 33.04], [-4.19, 2.48, 31.81], [-4.46, -0.8, 31.55], [-3.27, 4.34, 30.95], [-0.25, 2.64, 30.51], [-5.2, -2.8, 30.08], [-2.32, 2.77, 29.92]], "largest_force_eV_per_A": 0.047}, "run_times": ["structure search with the learned potential PET-MAD and D3 (120 atoms): 174 s on 16 vCPUs (Intel Xeon).", "r²SCAN+rVV10 potentials and edges of a bulk crystal in our DFT code, 2 runs (6 atoms): 4 to 5 s each on 16 vCPUs (AMD EPYC).", "HSE06 band edges of a bulk crystal in our DFT code, 2 runs (6 atoms): 6 to 15 s each on 16 vCPUs (AMD EPYC).", "r²SCAN+rVV10 relaxation of a slab in our DFT code, 3 runs (36 to 120 atoms): 43 to 637 s each on 16 vCPUs (AMD EPYC, Intel Xeon).", "r²SCAN+rVV10 single point of a slab in our DFT code, 3 runs (36 to 120 atoms): 53 to 152 s each on 16 vCPUs (AMD EPYC, Intel Xeon)."]}